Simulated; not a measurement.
{"material": "Pnma CoB(001) on Pc Ag₂ZnSiS₄(010)", "family": "metals on semiconductors and insulators", "design": {"substrate": "Ag2ZnSiS4", "film": "CoB", "fit": 1}, "method": "One abrupt interface between two stoichiometric slabs in vacuum, at 0 K, with the film strained to the substrate. Indices are on the axes of each space group's standard setting. Each crystal was relaxed beforehand in r²SCAN+rVV10 in VASP. The learned potential PET-MAD ranked its faces and endings, and with D3 chose the arrangement, and but for magnetic metals and some other magnets set the film's thinning and inner displacements and each slab's far face, which DFT holds as they are. r²SCAN+rVV10 in our DFT code (PAW, 480 eV, dipole correction) relaxed up to 6 Å on each side of the interface, and the same atoms of each slab alone, for up to three pairs of endings. The values are those of the pair with the highest work of separation less the cost of its two cuts, which is the potential's less what the bare slabs gain in DFT. Band edges are those of the unstrained bulk crystals in HSE06, plus any spin–orbit shift from r²SCAN in VASP, lined up by the atoms' potentials in each slab's middle, and followed to the interface along any field there.", "check_against_measurements": {"summary": "The barriers were compared with published measurements on 249 pairs, whatever face was measured and with a pair's two barriers related by its measured gap, and were 0.45 eV off for electrons and 0.53 for holes (root mean square), with the largest misses on wide gaps. Their differences between two substrates under one metal beat predicting none, though for electrons only narrowly without the gaps of over 5 eV, but those between two metals on one substrate didn't: they were 0.44 eV off against 0.38, though 70% of those measured at 0.2 eV or more had the right sign. The works were compared with those of 62 pairs, mostly from liquid drops on ceramics or glass and then raised by 28% (the median by which the solid metals' calculated surface energies exceed their liquids' measured surface tensions), and were 0.76 J/m² too high on average, most of all on nitrides, SiC and diamond, and their differences were worse than predicting none (1.04 against 0.54 J/m²). The dipole is unchecked. Where two metals' barriers were calculated to differ by 0.65 eV or more, the measured difference was typically a third of that, so a ranking of metals is the calculation's, and may not hold in real contacts. The 25 electron barriers that were calculated at 0.6 eV or less, with 1.5 eV or more for holes, were 0.5 eV too low on average. About a fifth of the library was added after this comparison: most of its magnets, ordered alloys and semimetals, every crystal of over 24 atoms, and those with Pr, Nd or a noble gas. Eleven electron barriers with those metals, seven of them Cr's, were then 0.77 eV off, or 0.43 without Cr on BN, which was 2.2 eV too low. Three more were stopped unfinished.", "properties": {"electron barrier": {"bar": "missed, with an error in a change of substrate of 0.63 eV, against a bar of 0.40 and 1.31 for predicting no change", "least_change_taken_as_resolved": "0.65 eV"}, "hole barrier": {"bar": "missed, with an error in a change of substrate of 0.80 eV, against a bar of 0.40 and 1.71 for predicting no change", "least_change_taken_as_resolved": "0.8 eV"}}, "failed": {"a barrier's change between two metals on one substrate": "an error of 0.44 eV, against a bar of 0.40 and 0.38 for predicting no change", "work of separation": "an error in a change of 1.04 J/m², against a bar of 0.45 and 0.54 for predicting no change"}}, "known_limit": "Against measurements of liquid metals on crystals with a gap, this method's works of separation did worse than predicting no change. They are those of ideal, clean faces, and can be many times the measured ones, above all on diamond, SiC and nitrides.", "warnings": ["Nothing tests how far the two crystals would react in time, or whether this interface could be grown. Other faces, endings or oxygen contents can give very different values."], "caution": "Some of these results are doubtful; see the notes after them.", "substrate": {"formula": "Ag2ZnSiS4", "space_group": "Pc", "lattice_lengths_A": [6.402, 6.529, 10.095], "face": "(010)", "cells_in_the_ending": 1, "outer_planes_before_relaxing": "AgZnS₂, SiS at 1.0 Å, AgS at 1.3 Å", "on_the_relaxed_bare_face": "each element's outermost atom lies at a depth of 0.0 Å for S, 0.9 Å for Ag, 1.1 Å for Zn and 1.1 Å for Si", "hse06_gap_eV": 2.98, "r2scan_rvv10_gap_without_spin_orbit_coupling_eV": 2.24, "spin_orbit_coupling_included": true, "bare_ionisation_energy_eV": 6.68, "bare_electron_affinity_eV": 3.7}, "film": {"formula": "CoB", "space_group": "Pnma", "lattice_lengths_A": [5.106, 3.041, 3.88], "face": "(001)", "cells_in_the_ending": 1, "outer_planes_before_relaxing": "CoB, CoB at 1.0 Å, CoB at 1.9 Å, CoB at 2.9 Å", "on_the_relaxed_bare_face": "each element's outermost atom lies at a depth of 0.0 Å for B and 0.1 Å for Co", "note": "The lattice lengths are the unstrained crystal's, and the bare levels the strained film's.", "bare_work_function_eV": 4.91}, "fit": "7 cells of CoB(001) on 2 of Ag₂ZnSiS₄(010), with [130] along [001], in 100.6 Å² and 264 atoms; the film is strained by −2.8% and −4.8% in the plane and +3.5% along its normal", "values": {"electron_barrier_eV": 1.64, "hole_barrier_eV": 1.34, "work_of_separation_J_per_m2": 1.37, "shortest_distance_across_A": 1.99, "interface_dipole_eV": -0.43}, "standard_errors": {}, "definitions": {"electron_barrier_eV": "The substrate's conduction edge less the Fermi level.", "hole_barrier_eV": "The Fermi level less the substrate's valence edge.", "work_of_separation_J_per_m2": "The energy to part the interface into two relaxed slabs, with the film still strained.", "shortest_distance_across_A": "The shortest distance between an atom of the substrate and one of the film.", "interface_dipole_eV": "How far joining raises the film's levels against the substrate's, from where a common vacuum level puts them."}, "search": ["the learned potential PET-MAD, with D3's dispersion, relaxed 32 placings of 2 pairs of endings, and has a work of separation of 1.36 J/m² for this one", "Ag₂ZnSiS₄ ends, before relaxing and in one cell of its face, in AgZnS₂, SiS at 1.0 Å, AgS at 1.3 Å", "CoB ends, before relaxing and in one cell of its face, in CoB, CoB at 1.0 Å, CoB at 1.9 Å, CoB at 2.9 Å"], "other_endings": ["in the same DFT with CoB ending in another arrangement of the same planes, which ranks 0.41 J/m² behind: electron barrier 1.16 eV, hole barrier 1.82 eV, dipole +0.37 eV and work of separation 1.25 J/m², with a bare work function of 5.23 eV for CoB and B–S nearest across (its joined cell's furthest atom, of S, moved 0.76 Å)"], "bonding": "shortest distance across 1.99 Å (B–S, the film's atom first); contacts within 1.17 times their covalent radii and 0.7 Å of both atoms' shortest: B–S 1.0 per nm² at 1.99 Å, Co–S 6.0 per nm² at 2.23–2.61 Å, B–Zn 1.0 per nm² at 2.24 Å, B–Ag 5.0 per nm² at 2.31–2.62 Å, Co–Zn 4.0 per nm² at 2.40–2.68 Å, Co–Ag 6.0 per nm² at 2.57–2.80 Å", "structure": {"cell_A": [[6.337, 7.858, 0.0], [-6.467, 7.858, 0.0], [0.0, 0.0, 44.8]], "symbols": "S Ag S Zn S Si Ag S S Ag Si S Zn S Ag S S Ag S Zn S Si Ag S S Ag Si S Zn S Ag S S Ag S Zn S Si Ag S S Ag Si S Zn S Ag S S Ag S Zn S Si Ag S S Ag Si S Zn S Ag S S Ag S Zn S Si Ag S S Ag Si S Zn S Ag S S Ag S Zn S Si Ag S S Ag Si S Zn S Ag S B Co Co B B Co Co B B Co Co B B Co Co B B Co Co B B Co Co B B Co Co B B Co Co B B Co Co B B Co Co B B Co Co B B Co Co B B Co Co B B Co Co B B Co Co B B Co Co B B Co Co B B Co Co B B Co Co B B Co Co B B Co Co B B Co Co B B Co Co B B Co Co B B Co Co B B Co Co B B Co Co B B Co Co B B Co Co B B Co Co B B Co Co B B Co Co B B Co Co B B Co Co B B Co Co B B Co Co B B Co Co B B Co Co B B Co Co B B Co Co B B Co Co B B Co Co B", "substrate_atoms": 96, "positions_from_the_learned_potential_A": [[3.69, 6.22, 7.21], [-0.54, 13.69, 8.09], [-2.43, 9.7, 7.54], [-0.31, 9.74, 8.28], [-5.38, 7.92, 8.14], [-3.23, 7.89, 8.35], [-3.12, 11.98, 8.57], [0.75, 3.83, 8.91], [3.79, 7.84, 10.44], [-0.06, 7.83, 10.49], [0.01, 3.99, 10.92], [-2.19, 11.93, 10.98], [3.19, 5.99, 11.69], [0.85, 5.76, 11.74], [-3.38, 9.84, 11.75], [0.6, 2.17, 11.89], [3.78, 6.13, 13.96], [-0.21, 13.76, 14.1], [-2.41, 9.65, 14.12], [-0.09, 9.88, 14.13], [-5.38, 8.0, 14.89], [-3.25, 7.89, 14.99], [-3.3, 11.79, 15.19], [0.65, 3.87, 15.36], [3.82, 7.8, 17.01], [-0.06, 7.86, 17.18], [-0.02, 3.97, 17.39], [-2.21, 11.93, 17.49], [3.14, 5.96, 18.24], [0.82, 5.72, 18.26], [-3.37, 9.83, 18.28], [0.61, 2.2, 18.41], [3.84, 6.12, 20.51], [-0.09, 13.83, 20.66], [-2.52, 9.71, 20.72], [-0.2, 9.82, 20.61], [-5.47, 8.01, 21.74], [-3.36, 7.94, 21.58], [-3.04, 11.91, 22.11], [0.91, 3.87, 21.66], [3.99, 7.85, 23.51], [-0.24, 8.04, 23.32], [0.12, 4.28, 23.56], [-2.07, 11.81, 24.53], [3.17, 6.24, 24.9], [0.91, 6.06, 24.3], [-3.69, 9.25, 25.13], [0.58, 2.74, 25.01], [-2.71, 6.22, 7.21], [-0.47, 5.83, 8.09], [3.98, 9.7, 7.54], [-0.25, 1.88, 8.28], [1.02, 7.92, 8.14], [3.17, 7.89, 8.35], [-3.05, 4.12, 8.57], [0.68, 11.69, 8.91], [-2.61, 7.84, 10.44], [-0.13, 15.69, 10.49], [-0.06, 11.84, 10.92], [-2.12, 4.07, 10.98], [-3.21, 5.99, 11.69], [0.79, 13.62, 11.74], [3.02, 9.84, 11.75], [0.53, 10.03, 11.89], [-2.62, 6.13, 13.96], [-0.14, 5.9, 14.1], [3.99, 9.65, 14.12], [-0.02, 2.03, 14.13], [1.03, 8.0, 14.89], [3.15, 7.89, 14.99], [-3.23, 3.93, 15.19], [0.58, 11.73, 15.36], [-2.59, 7.8, 17.01], [-6.47, 7.86, 17.18], [-0.08, 11.82, 17.39], [-2.14, 4.07, 17.49], [-3.26, 5.96, 18.24], [0.76, 13.58, 18.26], [3.03, 9.83, 18.28], [0.54, 10.06, 18.41], [-2.66, 6.23, 20.46], [-0.18, 5.92, 20.63], [4.06, 9.69, 20.63], [0.05, 1.95, 20.67], [1.13, 8.02, 21.22], [3.25, 7.92, 21.47], [2.82, 11.84, 21.34], [0.39, 11.62, 21.95], [-2.63, 7.7, 23.56], [6.2, 7.94, 24.96], [0.01, 11.66, 24.04], [-1.99, 4.25, 23.43], [-2.83, 5.54, 25.11], [1.1, 13.35, 24.65], [3.7, 10.05, 24.73], [0.7, 9.77, 25.06], [1.77, 10.96, 37.59], [-3.72, 4.9, 37.57], [3.51, 10.61, 36.77], [2.67, 8.77, 36.77], [-4.03, 5.64, 35.73], [1.49, 11.63, 35.64], [2.43, 9.37, 34.72], [3.26, 11.22, 34.71], [1.76, 10.98, 33.71], [-3.75, 4.98, 33.68], [3.52, 10.6, 32.75], [2.69, 8.73, 32.72], [-4.02, 5.62, 31.71], [1.49, 11.61, 31.69], [2.43, 9.38, 30.74], [3.25, 11.22, 30.73], [1.77, 10.98, 29.71], [-3.74, 4.99, 29.73], [3.57, 10.59, 28.74], [2.7, 8.73, 28.64], [-4.04, 5.66, 27.75], [1.64, 11.65, 27.7], [2.26, 9.44, 26.78], [3.38, 11.04, 26.76], [3.63, 6.46, 37.59], [4.49, 8.26, 37.57], [-1.09, 13.98, 36.77], [-1.93, 12.14, 36.77], [4.18, 9.01, 35.73], [3.35, 7.14, 35.64], [-2.17, 12.74, 34.72], [5.12, 6.73, 34.71], [3.62, 6.49, 33.71], [4.45, 8.35, 33.68], [-1.08, 13.97, 32.75], [-1.91, 12.1, 32.72], [4.18, 8.98, 31.71], [3.36, 7.12, 31.69], [-2.16, 12.74, 30.74], [5.11, 6.74, 30.7], [3.63, 6.49, 29.71], [4.42, 8.34, 29.68], [-1.09, 13.9, 28.7], [-1.89, 12.07, 28.69], [4.16, 9.03, 27.57], [3.35, 7.09, 27.57], [-2.17, 12.72, 26.66], [5.1, 6.7, 26.78], [-1.84, 4.22, 37.59], [-0.98, 6.02, 37.57], [-0.09, 3.88, 36.77], [-0.93, 2.04, 36.77], [-1.29, 6.77, 35.73], [-2.12, 4.89, 35.64], [-1.18, 2.63, 34.72], [-0.35, 4.49, 34.71], [-1.85, 4.25, 33.71], [-1.02, 6.1, 33.68], [-0.09, 3.86, 32.75], [-0.91, 2.0, 32.72], [-1.29, 6.74, 31.71], [-2.11, 4.87, 31.69], [-1.19, 2.62, 30.75], [-0.35, 4.5, 30.73], [-1.86, 4.24, 29.75], [-1.03, 6.09, 29.69], [-0.12, 3.85, 28.82], [-0.91, 1.96, 28.68], [-1.21, 6.6, 27.6], [-2.25, 4.82, 27.55], [-0.97, 2.77, 26.75], [-0.41, 4.71, 27.01], [-0.1, 15.45, 37.59], [0.89, 1.53, 37.57], [-4.69, 7.24, 36.77], [0.81, 13.26, 36.77], [0.57, 2.28, 35.73], [-0.25, 0.4, 35.64], [0.56, 13.86, 34.72], [-4.95, 7.85, 34.71], [-0.11, 15.47, 33.71], [0.85, 1.61, 33.68], [-4.69, 7.23, 32.75], [0.82, 13.22, 32.72], [0.58, 2.25, 31.71], [-0.25, 0.38, 31.69], [0.54, 13.85, 30.74], [-4.96, 7.84, 30.73], [-0.14, 15.46, 29.71], [0.83, 1.59, 29.74], [-4.73, 7.22, 28.78], [0.81, 13.19, 28.68], [0.63, 2.15, 27.8], [6.02, 8.2, 27.66], [0.54, 13.92, 26.73], [-4.99, 7.95, 26.89], [-0.97, 9.83, 37.59], [-0.11, 11.63, 37.57], [0.78, 9.49, 36.77], [-0.06, 7.65, 36.77], [-0.43, 12.38, 35.73], [-1.25, 10.5, 35.64], [-0.31, 8.25, 34.72], [0.52, 10.1, 34.71], [-0.98, 9.86, 33.71], [-0.15, 11.72, 33.68], [0.78, 9.48, 32.75], [-0.04, 7.61, 32.72], [-0.42, 12.35, 31.71], [-1.24, 10.49, 31.69], [-0.3, 8.24, 30.75], [0.52, 10.11, 30.72], [-0.99, 9.85, 29.74], [-0.14, 11.71, 29.69], [0.76, 9.49, 28.76], [-0.04, 7.58, 28.7], [-0.33, 12.17, 27.61], [-1.36, 10.43, 27.74], [-0.37, 8.31, 26.82], [0.37, 10.4, 26.88], [0.9, 5.34, 37.59], [1.75, 7.14, 37.57], [2.64, 5.0, 36.77], [1.81, 3.16, 36.77], [1.44, 7.89, 35.73], [0.62, 6.01, 35.64], [1.56, 3.76, 34.72], [2.39, 5.61, 34.71], [0.89, 5.37, 33.71], [1.71, 7.23, 33.68], [2.65, 4.99, 32.75], [1.82, 3.12, 32.72], [1.45, 7.86, 31.71], [0.62, 6.0, 31.69], [1.55, 3.76, 30.75], [2.39, 5.62, 30.73], [0.89, 5.39, 29.73], [1.75, 7.24, 29.71], [2.68, 4.97, 28.77], [1.81, 3.1, 28.76], [1.45, 7.86, 27.72], [0.75, 6.01, 27.73], [1.46, 3.76, 26.86], [2.41, 5.5, 26.86], [-3.7, 8.71, 37.59], [-2.85, 10.51, 37.57], [-1.96, 8.37, 36.77], [-2.79, 6.53, 36.77], [-3.16, 11.26, 35.73], [-3.98, 9.38, 35.64], [-3.04, 7.12, 34.72], [-2.21, 8.98, 34.71], [-3.71, 8.74, 33.71], [-2.89, 10.59, 33.68], [-1.95, 8.35, 32.75], [-2.78, 6.49, 32.72], [-3.15, 11.23, 31.71], [-3.98, 9.36, 31.69], [-3.05, 7.12, 30.75], [-2.21, 8.97, 30.73], [-3.71, 8.73, 29.74], [-2.89, 10.59, 29.75], [-1.92, 8.29, 28.81], [-2.76, 6.46, 28.71], [-3.19, 11.23, 27.73], [-3.92, 9.36, 27.76], [-3.06, 7.2, 26.87], [-2.22, 8.96, 26.87]], "relaxed_positions_A": [[3.69, 6.22, 7.21], [-0.54, 13.69, 8.09], [-2.43, 9.7, 7.54], [-0.31, 9.74, 8.28], [-5.38, 7.92, 8.14], [-3.23, 7.89, 8.35], [-3.12, 11.98, 8.57], [0.75, 3.83, 8.91], [3.79, 7.84, 10.44], [-0.06, 7.83, 10.49], [0.01, 3.99, 10.92], [-2.19, 11.93, 10.98], [3.19, 5.99, 11.69], [0.85, 5.76, 11.74], [-3.38, 9.84, 11.75], [0.6, 2.17, 11.89], [3.78, 6.13, 13.96], [-0.21, 13.76, 14.1], [-2.41, 9.65, 14.12], [-0.09, 9.88, 14.13], [-5.38, 8.0, 14.89], [-3.25, 7.89, 14.99], [-3.3, 11.79, 15.19], [0.65, 3.87, 15.36], [3.82, 7.8, 17.01], [-0.06, 7.86, 17.18], [-0.02, 3.97, 17.39], [-2.21, 11.93, 17.49], [3.14, 5.96, 18.24], [0.82, 5.72, 18.26], [-3.37, 9.83, 18.28], [0.61, 2.2, 18.41], [3.82, 6.13, 20.51], [-0.11, 13.88, 20.64], [-2.52, 9.75, 20.71], [-0.19, 9.82, 20.63], [-5.48, 8.04, 21.74], [-3.36, 7.97, 21.57], [-3.06, 11.91, 22.13], [0.88, 3.89, 21.65], [3.99, 7.84, 23.51], [-0.25, 8.08, 23.5], [0.09, 4.28, 23.56], [-2.03, 11.83, 24.5], [3.14, 6.32, 25.02], [0.87, 6.04, 24.37], [-3.64, 9.31, 25.14], [0.57, 2.72, 24.99], [-2.71, 6.22, 7.21], [-0.47, 5.83, 8.09], [3.98, 9.7, 7.54], [-0.25, 1.88, 8.28], [1.02, 7.92, 8.14], [3.17, 7.89, 8.35], [-3.05, 4.12, 8.57], [0.68, 11.69, 8.91], [-2.61, 7.84, 10.44], [-0.13, 15.69, 10.49], [-0.06, 11.84, 10.92], [-2.12, 4.07, 10.98], [-3.21, 5.99, 11.69], [0.79, 13.62, 11.74], [3.02, 9.84, 11.75], [0.53, 10.03, 11.89], [-2.62, 6.13, 13.96], [-0.14, 5.9, 14.1], [3.99, 9.65, 14.12], [-0.02, 2.03, 14.13], [1.03, 8.0, 14.89], [3.15, 7.89, 14.99], [-3.23, 3.93, 15.19], [0.58, 11.73, 15.36], [-2.59, 7.8, 17.01], [-6.47, 7.86, 17.18], [-0.08, 11.82, 17.39], [-2.14, 4.07, 17.49], [-3.26, 5.96, 18.24], [0.76, 13.58, 18.26], [3.03, 9.83, 18.28], [0.54, 10.06, 18.41], [-2.66, 6.26, 20.45], [-0.19, 5.95, 20.61], [4.02, 9.7, 20.64], [0.02, 1.97, 20.67], [1.09, 8.02, 21.34], [3.22, 7.92, 21.49], [2.83, 11.87, 21.34], [0.4, 11.66, 21.92], [-2.65, 7.73, 23.55], [6.22, 7.98, 24.99], [0.04, 11.71, 24.02], [-2.02, 4.27, 23.44], [-2.82, 5.46, 25.21], [1.12, 13.41, 24.63], [3.68, 10.03, 24.72], [0.77, 9.84, 25.01], [1.78, 10.94, 37.64], [-3.7, 4.88, 37.62], [3.52, 10.6, 36.82], [2.69, 8.76, 36.82], [-4.02, 5.63, 35.78], [1.5, 11.61, 35.69], [2.44, 9.35, 34.77], [3.27, 11.2, 34.76], [1.77, 10.96, 33.76], [-3.74, 4.96, 33.73], [3.53, 10.58, 32.8], [2.7, 8.71, 32.77], [-4.01, 5.6, 31.76], [1.5, 11.59, 31.73], [2.44, 9.35, 30.78], [3.26, 11.21, 30.77], [1.79, 10.97, 29.75], [-3.74, 4.99, 29.75], [3.57, 10.57, 28.79], [2.71, 8.7, 28.68], [-4.04, 5.65, 27.77], [1.65, 11.63, 27.75], [2.27, 9.42, 26.79], [3.38, 11.01, 26.81], [3.64, 6.45, 37.64], [4.5, 8.25, 37.62], [-1.08, 13.96, 36.82], [-1.92, 12.12, 36.82], [4.19, 8.99, 35.78], [3.36, 7.12, 35.69], [-2.16, 12.72, 34.77], [5.13, 6.71, 34.76], [3.63, 6.47, 33.76], [4.46, 8.33, 33.73], [-1.07, 13.95, 32.8], [-1.9, 12.08, 32.77], [4.19, 8.97, 31.76], [3.37, 7.1, 31.73], [-2.14, 12.71, 30.79], [5.12, 6.73, 30.74], [3.64, 6.47, 29.75], [4.41, 8.34, 29.69], [-1.08, 13.9, 28.73], [-1.88, 12.06, 28.71], [4.15, 9.01, 27.6], [3.31, 7.03, 27.6], [-2.03, 12.74, 26.63], [5.1, 6.72, 26.81], [-1.82, 4.2, 37.64], [-0.97, 6.0, 37.62], [-0.08, 3.86, 36.82], [-0.92, 2.02, 36.82], [-1.28, 6.75, 35.78], [-2.1, 4.87, 35.69], [-1.16, 2.62, 34.77], [-0.34, 4.47, 34.76], [-1.84, 4.23, 33.76], [-1.01, 6.09, 33.73], [-0.07, 3.85, 32.8], [-0.9, 1.98, 32.77], [-1.28, 6.72, 31.76], [-2.1, 4.86, 31.73], [-1.17, 2.59, 30.79], [-0.35, 4.48, 30.77], [-1.85, 4.22, 29.78], [-1.01, 6.08, 29.68], [-0.11, 3.84, 28.83], [-0.9, 1.94, 28.72], [-1.18, 6.57, 27.59], [-2.24, 4.81, 27.59], [-0.99, 2.71, 26.74], [-0.42, 4.72, 27.02], [-0.09, 15.43, 37.64], [0.9, 1.51, 37.62], [-4.68, 7.23, 36.82], [0.82, 13.25, 36.82], [0.58, 2.26, 35.78], [-0.24, 0.38, 35.69], [0.57, 13.84, 34.77], [-4.94, 7.84, 34.76], [-0.1, 15.45, 33.76], [0.86, 1.6, 33.73], [-4.68, 7.21, 32.8], [0.84, 13.2, 32.77], [0.59, 2.23, 31.76], [-0.23, 0.37, 31.73], [0.56, 13.82, 30.78], [-4.94, 7.83, 30.77], [-0.13, 15.44, 29.76], [0.85, 1.59, 29.74], [-4.71, 7.23, 28.81], [0.82, 13.19, 28.73], [0.64, 2.09, 27.8], [6.02, 8.17, 27.72], [0.58, 13.92, 26.73], [-5.0, 8.0, 26.96], [-0.96, 9.82, 37.64], [-0.1, 11.61, 37.62], [0.79, 9.47, 36.82], [-0.05, 7.63, 36.82], [-0.41, 12.36, 35.78], [-1.24, 10.49, 35.69], [-0.3, 8.23, 34.77], [0.53, 10.08, 34.76], [-0.97, 9.84, 33.76], [-0.14, 11.7, 33.73], [0.79, 9.46, 32.8], [-0.03, 7.59, 32.77], [-0.41, 12.34, 31.76], [-1.23, 10.47, 31.73], [-0.29, 8.22, 30.78], [0.53, 10.1, 30.75], [-0.98, 9.84, 29.76], [-0.14, 11.71, 29.71], [0.77, 9.47, 28.78], [-0.03, 7.57, 28.71], [-0.3, 12.16, 27.62], [-1.34, 10.43, 27.76], [-0.33, 8.29, 26.81], [0.4, 10.38, 26.89], [0.91, 5.33, 37.64], [1.77, 7.12, 37.62], [2.65, 4.98, 36.82], [1.82, 3.14, 36.82], [1.45, 7.87, 35.78], [0.63, 6.0, 35.69], [1.57, 3.74, 34.77], [2.4, 5.59, 34.76], [0.9, 5.35, 33.76], [1.73, 7.21, 33.73], [2.66, 4.97, 32.8], [1.83, 3.1, 32.77], [1.46, 7.85, 31.76], [0.63, 5.98, 31.73], [1.56, 3.73, 30.79], [2.4, 5.61, 30.79], [0.91, 5.35, 29.77], [1.74, 7.23, 29.73], [2.69, 4.96, 28.84], [1.83, 3.09, 28.77], [1.45, 7.85, 27.75], [0.8, 5.98, 27.75], [1.37, 3.7, 26.84], [2.52, 5.28, 26.91], [-3.69, 8.69, 37.64], [-2.84, 10.49, 37.62], [-1.95, 8.35, 36.82], [-2.78, 6.51, 36.82], [-3.15, 11.24, 35.78], [-3.97, 9.36, 35.69], [-3.03, 7.11, 34.77], [-2.2, 8.96, 34.76], [-3.7, 8.72, 33.76], [-2.88, 10.58, 33.73], [-1.94, 8.34, 32.8], [-2.77, 6.47, 32.77], [-3.14, 11.21, 31.76], [-3.97, 9.35, 31.73], [-3.02, 7.09, 30.79], [-2.2, 8.97, 30.75], [-3.68, 8.71, 29.77], [-2.9, 10.61, 29.75], [-1.91, 8.28, 28.81], [-2.75, 6.45, 28.72], [-3.19, 11.31, 27.65], [-3.87, 9.39, 27.75], [-3.09, 7.18, 26.87], [-2.17, 8.93, 26.88]], "largest_force_eV_per_A": 0.064}, "notes_on_the_results": {"warnings": ["The joined cell has rearranged, moving an atom of Ag in Ag₂ZnSiS₄ by 1.3 Å, and another search could end elsewhere."]}, "run_times": ["structure search with the learned potential PET-MAD and D3 (264 atoms): 690 s on 16 vCPUs (Intel Xeon).", "r²SCAN+rVV10 potentials and edges of a bulk crystal in our DFT code (16 atoms): 14 s on 16 vCPUs (AMD EPYC).", "HSE06 band edges of a bulk crystal in our DFT code (16 atoms): 9 s on 16 vCPUs (AMD EPYC).", "r²SCAN+rVV10 relaxation of a slab in our DFT code, 5 runs (96 to 264 atoms): 86 to 3,609 s each on 16 vCPUs (Intel Xeon).", "r²SCAN+rVV10 single point of a slab in our DFT code, 2 runs (264 atoms): 425 to 535 s each on 60 vCPUs (AMD EPYC, Intel Xeon).", "r²SCAN+rVV10 single point of a slab in our DFT code, 3 runs (96 to 168 atoms): 216 to 436 s each on 16 vCPUs (Intel Xeon)."]}